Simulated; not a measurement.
{"formula": "SrNi2S4", "space_group": "P2_1/m", "property": "effective masses", "method": {"name": "r²SCAN without spin–orbit coupling or phonons, as the bare bands' conductivity masses, averaged over each edge's carriers at 300 K", "program": "The DFT code and BoltzTraP2 26.3.1"}, "notes": ["A carrier's mass is the harmonic mean over directions.", "The distance to the next band is the least at one k-point, among the states within 0.1 eV of the edge.", "Coordinates of k are in the reciprocal axes of the conventional cell."], "caution": "Some of these results are doubtful; see the notes after them.", "values": {"electron_mass_mₑ": 0.99, "electron_masses_by_direction_mₑ": {"at 16° from the normal to the bc plane": 0.57, "along b": 1.5, "at 16° from c": 1.6}, "electron_density_of_states_mass_mₑ": 1.2, "effective_density_of_conduction_states_at_300_K_per_cm3": 3.5e+19, "conduction_bottom_at": "zone-boundary point k = (0.5, 0, −0.5)", "distance_to_the_next_conduction_band_eV": 0.85, "hole_mass_mₑ": 4.2, "hole_masses_by_direction_mₑ": {"along b": 3.5, "at 14° from the normal to the bc plane": 3.9, "at 14° from c": 6.0}, "hole_density_of_states_mass_mₑ": 4.9, "effective_density_of_valence_states_at_300_K_per_cm3": 2.7e+20, "valence_top_at": "zone-boundary point k = (0.5, 0, 0)", "distance_to_the_next_valence_band_eV": 0.0}, "structure": {"cell": {"a": 6.291, "b": 6.437, "c": 6.968, "beta": 107.98}, "sites": [["Sr", "2e", 0.2984, 0.25, 0.5007], ["Ni", "2a", 0, 0, 0], ["Ni", "2e", 0.5159, 0.25, 0.0066], ["S", "2e", 0.0369, 0.25, 0.7966], ["S", "2e", 0.8018, 0.25, 0.5048], ["S", "4f", 0.3636, 0.0065, 0.1384]], "relaxed_in": "r²SCAN", "starting_structure": "a guess, made by putting other elements into a known structure and scaling its cell"}, "ground_state": {"method": "r²SCAN", "program": "dft", "energy_above_hull_meV_per_atom": 86, "magnetic_order": "none"}, "notes_on_the_results": {"notes": ["The gap of these bands, 0.68 eV, is well under HSE06's with spin–orbit coupling, 1.86, but HSE06 can overstate the gaps of such compounds, so either may be the nearer.", "The remaining notes are on the crystal's structure and ground state.", "At its size, the gap in r²SCAN is typically 20 to 40% too narrow, by our tests, and can be under half the real one."], "on_the_method": {"known_error": "We have no test on bands as narrow as its holes', whose masses depend strongly on the functional, and whose real carriers often hop as small polarons."}}, "run_times": {"this_property": ["r²SCAN single point with band energies, 5 runs (14 atoms, 80 k-points): from 12 s (bands at 63 k-points) to 24 s (bands at 320 k-points) on 16 vCPUs (AMD EPYC), summing to 83 s.", "r²SCAN single point with band energies (14 atoms, 80 k-points, bands at 1 k-point): 16 s on 4 vCPUs (AMD EPYC).", "BoltzTraP2, band interpolation and Boltzmann transport (14 atoms, 7 bands, 566 irreducible k-points): 5 s on 4 vCPUs (Intel Xeon).", "Together these used 24 vCPU-minutes."]}}